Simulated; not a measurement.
{"material": "P-3m1 CaCd₂Sb₂(0001) on I4/mmm Ba₂ZnN₂(101)", "family": "junctions of semiconductors and insulators", "design": {"substrate": "Ba2ZnN2", "film": "CaCd2Sb2", "fit": 1}, "method": "One abrupt interface between two stoichiometric slabs in vacuum, at 0 K, with the film strained to the substrate. Indices are on the axes of each space group's standard setting. Each crystal was relaxed beforehand in r²SCAN+rVV10 in VASP. The learned potential PET-MAD ranked its faces and endings, and with D3 chose the arrangement, and but for magnetic metals and some other magnets set the film's thinning and inner displacements and each slab's far face, which DFT holds as they are. r²SCAN+rVV10 in our DFT code (PAW, 480 eV, dipole correction) relaxed up to 6 Å on each side of the interface, and the same atoms of each slab alone, for up to three pairs of endings. The values are those of the pair with the highest work of separation less the cost of its two cuts, which is the potential's less what the bare slabs gain in DFT. Band edges are those of the unstrained bulk crystals in HSE06, plus any spin–orbit shift from r²SCAN in VASP, lined up by the atoms' potentials in each slab's middle, and followed to the interface along any field there.", "check_against_measurements": {"summary": "The valence offsets were compared with published measurements on 103 pairs, whatever face was measured, and the conduction offsets on 40, many of them derived from measured gaps. They were 0.91 and 0.93 eV off (root mean square). Half of the valence offsets were within 0.38 eV, but 19 missed by over 1 eV, and the worst by 3.9 eV. Sorted afterwards, those with a face that is said to be made neutral by a partly filled plane, or with a warning of a field, did no better than predicting no change, and those with a gap of over 6 eV were about 1.2 eV off. The work and the dipole are unchecked. About a fifth of the library was added after this comparison: most of its magnets, ordered alloys and semimetals, every crystal of over 24 atoms, and those with Pr, Nd or a noble gas.", "properties": {"valence offset": {"bar": "missed, with a mean error in a change of 0.92 eV, against a bar of 0.35 and 1.76 for predicting no change", "least_change_taken_as_resolved": "0.95 eV"}, "conduction offset": {"bar": "missed, with a mean error in a change of 0.70 eV, against a bar of 0.35 and 1.42 for predicting no change", "least_change_taken_as_resolved": "0.95 eV"}}}, "known_limit": "Our DFT code often warns that a k-mesh, which is shifted off Γ, lacks the crystal's symmetry. For 107 bulk crystals with that warning, the HSE06 gaps were within 0.1 eV of VASP's. Its effect on the slabs is untested.", "warnings": ["Nothing tests how far the two crystals would react in time, or whether this interface could be grown. Other faces, endings or oxygen contents can give very different values."], "caution": "Some of these results are doubtful; see the notes after them.", "substrate": {"formula": "Ba2ZnN2", "space_group": "I4/mmm", "lattice_lengths_A": [4.146, 4.146, 12.914], "face": "(101)", "cells_in_the_ending": 1, "outer_planes_before_relaxing": "Ba, N at 0.8 Å, Zn at 1.4 Å, N at 1.9 Å", "on_the_relaxed_bare_face": "each element's outermost atom lies at a depth of 0.0 Å for Ba, 1.1 Å for N and 1.2 Å for Zn", "hse06_gap_eV": 1.18, "r2scan_rvv10_gap_without_spin_orbit_coupling_eV": 0.67, "spin_orbit_coupling_included": true, "bare_ionisation_energy_eV": 1.93, "bare_electron_affinity_eV": 0.75}, "film": {"formula": "CaCd2Sb2", "space_group": "P-3m1", "lattice_lengths_A": [4.666, 4.666, 7.579], "face": "(0001)", "cells_in_the_ending": 1, "outer_planes_before_relaxing": "Cd, Sb at 1.0 Å, Ca at 2.8 Å", "on_the_relaxed_bare_face": "each element's outermost atom lies at a depth of 0.0 Å for Cd, 0.6 Å for Sb and 2.5 Å for Ca", "note": "The lattice lengths are the unstrained crystal's, and the bare levels the strained film's.", "hse06_gap_eV": 0.58, "r2scan_rvv10_gap_without_spin_orbit_coupling_eV": 0.54, "spin_orbit_coupling_included": true, "bare_ionisation_energy_eV": 4.03, "bare_electron_affinity_eV": 3.45}, "fit": "6 cells of CaCd₂Sb₂(0001) on 4 of Ba₂ZnN₂(101), with [11-20] along [13-1], in 112.5 Å² and 210 atoms; the film is strained by +1.4% and −1.9% in the plane and +0.4% along its normal", "values": {"valence_offset_eV": 0.79, "conduction_offset_eV": 0.19, "work_of_separation_J_per_m2": 1.1, "shortest_distance_across_A": 2.2, "interface_dipole_eV": 2.89, "alignment": "staggered (type II), with the lower conduction edge in Ba₂ZnN₂ and the higher valence edge in CaCd₂Sb₂"}, "standard_errors": {}, "definitions": {"valence_offset_eV": "The film's valence edge less the substrate's.", "conduction_offset_eV": "The film's conduction edge less the substrate's.", "work_of_separation_J_per_m2": "The energy to part the interface into two relaxed slabs, with the film still strained.", "shortest_distance_across_A": "The shortest distance between an atom of the substrate and one of the film.", "interface_dipole_eV": "How far joining raises the film's levels against the substrate's, from where a common vacuum level puts them."}, "search": ["the learned potential PET-MAD, with D3's dispersion, relaxed 32 placings, and has a work of separation of 1.07 J/m² for this one", "Ba₂ZnN₂ ends, before relaxing and in one cell of its face, in Ba, N at 0.8 Å, Zn at 1.4 Å, N at 1.9 Å", "CaCd₂Sb₂ ends, before relaxing and in one cell of its face, in Cd, Sb at 1.0 Å, Ca at 2.8 Å"], "other_endings": [], "bonding": "shortest distance across 2.20 Å (Cd–N, the film's atom first); contacts within 1.17 times their covalent radii and 0.7 Å of both atoms' shortest: Cd–N 3.6 per nm² at 2.20–2.33 Å, Cd–Zn 1.8 per nm² at 2.83–2.89 Å, Sb–Ba 7.1 per nm² at 3.40–3.91 Å, Cd–Ba 1.8 per nm² at 3.46–3.52 Å", "structure": {"cell_A": [[-6.219, 6.782, 0.0], [-10.364, -6.782, 0.0], [0.0, 0.0, 57.6]], "symbols": "Ba N Zn N Ba Ba N Zn N Ba Ba N Zn N Ba Ba N Zn N Ba Ba N Zn N Ba Ba N Zn N Ba Ba N Zn N Ba Ba N Zn N Ba Ba N Zn N Ba Ba N Zn N Ba Ba N Zn N Ba Ba N Zn N Ba Ba N Zn N Ba Ba N Zn N Ba Ba N Zn N Ba Ba N Zn N Ba Ba N Zn N Ba Ba N Zn N Ba Ba N Zn N Ba Ba N Zn N Ba Ba N Zn N Ba Ba N Zn N Ba Ba N Zn N Ba Ba N Zn N Ba Cd Sb Ca Sb Cd Cd Sb Ca Sb Cd Cd Sb Ca Sb Cd Cd Sb Ca Sb Cd Cd Sb Ca Sb Cd Cd Sb Ca Sb Cd Cd Sb Ca Sb Cd Cd Sb Ca Sb Cd Cd Sb Ca Sb Cd Cd Sb Ca Sb Cd Cd Sb Ca Sb Cd Cd Sb Ca Sb Cd Cd Sb Ca Sb Cd Cd Sb Ca Sb Cd Cd Sb Ca Sb Cd Cd Sb Ca Sb Cd Cd Sb Ca Sb Cd Cd Sb Ca Sb Cd", "substrate_atoms": 120, "positions_from_the_learned_potential_A": [[-12.44, 2.49, 6.51], [-6.22, -2.06, 7.67], [-6.22, -0.26, 7.69], [-10.37, 1.56, 7.98], [-10.36, 4.0, 9.2], [-12.44, 0.94, 10.35], [-6.22, -3.48, 11.28], [-6.22, -1.71, 11.72], [-10.36, 0.02, 12.28], [-10.36, 2.53, 13.08], [-4.15, -0.44, 14.31], [-12.44, 2.06, 15.11], [-6.22, -2.98, 15.67], [-6.22, -1.24, 16.23], [-10.36, 1.26, 17.03], [-4.15, -1.7, 18.26], [-12.44, 0.8, 19.06], [-12.44, 2.53, 19.62], [-6.22, -2.51, 20.17], [-6.22, -0.01, 20.98], [-10.36, 3.81, 22.2], [-4.15, -0.47, 23.01], [-12.44, 1.27, 23.56], [-6.24, -3.79, 24.14], [-6.21, -1.29, 24.89], [-10.31, 2.52, 26.23], [-4.16, -1.74, 27.08], [-12.41, -0.04, 27.38], [-12.48, 1.67, 27.95], [-6.21, -2.59, 28.74], [-8.29, 2.49, 6.51], [-8.29, 4.72, 7.67], [-2.07, -0.26, 7.69], [-6.22, 1.56, 7.98], [-6.22, 4.0, 9.2], [-8.29, 0.94, 10.35], [-8.3, 3.3, 11.28], [-8.29, 5.07, 11.72], [-6.22, 0.02, 12.28], [-6.22, 2.53, 13.08], [-6.22, 6.35, 14.31], [-8.29, 2.06, 15.11], [-8.29, 3.8, 15.67], [-2.07, -1.24, 16.23], [-6.22, 1.26, 17.03], [-6.22, 5.08, 18.26], [-8.29, 0.8, 19.06], [-8.29, 2.53, 19.62], [-8.29, 4.27, 20.17], [-2.07, -0.01, 20.98], [-6.22, 3.81, 22.2], [-6.22, 6.31, 23.01], [-8.29, 1.27, 23.56], [-8.33, 3.0, 24.12], [-2.08, -1.3, 24.88], [-6.21, 2.59, 26.26], [-6.19, 5.09, 27.04], [-8.2, 0.03, 27.49], [-8.25, 1.8, 27.93], [-8.31, 4.48, 28.86], [-4.14, 2.49, 6.51], [-14.51, -2.06, 7.67], [-14.51, -0.26, 7.69], [-2.07, 1.56, 7.98], [-12.44, -2.78, 9.2], [-4.15, 0.94, 10.35], [-4.15, 3.3, 11.28], [-14.51, -1.71, 11.72], [-2.07, 0.02, 12.28], [-12.44, -4.26, 13.08], [-12.44, -0.44, 14.31], [-4.15, 2.06, 15.11], [-4.15, 3.8, 15.67], [-14.51, -1.24, 16.23], [-2.07, 1.26, 17.03], [-12.44, -1.7, 18.26], [-4.15, 0.8, 19.06], [-4.15, 2.53, 19.62], [-4.15, 4.27, 20.17], [-14.51, -0.01, 20.98], [-12.44, -2.97, 22.2], [-12.44, -0.47, 23.01], [-4.15, 1.27, 23.56], [-4.17, 3.01, 24.07], [-14.51, -1.3, 24.85], [-12.52, -4.27, 26.16], [-12.38, -1.79, 26.92], [-4.18, 0.03, 27.51], [-4.18, 1.82, 27.9], [-14.45, -2.18, 28.82], [-10.36, -4.29, 6.51], [-10.36, -2.06, 7.67], [-10.36, -0.26, 7.69], [-8.29, -5.22, 7.98], [-8.29, -2.78, 9.2], [-10.36, -5.84, 10.35], [-10.37, -3.48, 11.28], [-10.36, -1.71, 11.72], [-14.51, 0.02, 12.28], [-8.29, -4.26, 13.08], [-8.29, -0.44, 14.31], [-10.36, -4.72, 15.11], [-10.36, -2.98, 15.67], [-10.36, -1.24, 16.23], [-14.51, 1.26, 17.03], [-8.29, -1.7, 18.26], [-10.36, -5.98, 19.06], [-10.36, -4.25, 19.62], [-10.36, -2.51, 20.17], [-10.36, -0.01, 20.98], [-8.29, -2.97, 22.2], [-8.29, -0.47, 23.01], [-10.36, -5.51, 23.56], [-10.34, -3.78, 24.09], [-10.36, -1.3, 24.84], [-8.29, -4.27, 26.13], [-8.19, -1.73, 26.98], [-10.38, -6.7, 27.42], [-10.5, -4.94, 27.86], [-10.27, -2.37, 28.6], [-8.82, -5.56, 51.09], [-12.47, 0.46, 50.53], [-14.44, -1.42, 48.56], [-8.78, -5.57, 46.79], [-12.44, 0.46, 45.77], [-8.8, -5.57, 43.81], [-12.46, 0.46, 42.79], [-14.42, -1.42, 40.98], [-8.78, -5.57, 39.18], [-12.44, 0.46, 38.16], [-8.8, -5.57, 36.2], [-12.48, 0.42, 35.25], [-14.5, -1.49, 33.3], [-8.73, -5.62, 31.54], [-12.42, 0.92, 30.11], [-10.55, 2.35, 51.09], [-7.98, 1.59, 50.53], [-9.95, -0.29, 48.56], [-10.51, 2.34, 46.79], [-7.95, 1.59, 45.77], [-10.53, 2.35, 43.81], [-7.97, 1.59, 42.79], [-9.93, -0.29, 40.98], [-10.51, 2.34, 39.18], [-7.95, 1.59, 38.16], [-10.53, 2.35, 36.2], [-7.96, 1.57, 35.26], [-10.0, -0.08, 33.38], [-10.39, 2.4, 31.46], [-7.92, 1.44, 30.09], [-6.06, 3.48, 51.09], [-3.49, 2.72, 50.53], [-5.46, 0.84, 48.56], [-6.02, 3.47, 46.79], [-3.46, 2.72, 45.77], [-6.04, 3.48, 43.81], [-3.48, 2.72, 42.79], [-5.44, 0.84, 40.98], [-6.02, 3.47, 39.18], [-3.46, 2.72, 38.16], [-6.04, 3.48, 36.2], [-3.47, 2.74, 35.23], [-5.44, 1.05, 33.39], [-6.03, 3.38, 31.4], [-4.42, 1.47, 30.03], [-11.93, -2.17, 51.09], [-9.36, -2.93, 50.53], [-11.33, -4.81, 48.56], [-11.89, -2.18, 46.79], [-9.33, -2.93, 45.77], [-11.91, -2.18, 43.81], [-9.35, -2.93, 42.79], [-11.31, -4.81, 40.98], [-11.89, -2.18, 39.18], [-9.33, -2.93, 38.16], [-11.91, -2.18, 36.2], [-9.34, -2.92, 35.15], [-11.37, -4.85, 33.45], [-11.98, -1.88, 31.49], [-9.37, -2.9, 31.9], [-7.44, -1.04, 51.09], [-4.87, -1.8, 50.53], [-6.84, -3.68, 48.56], [-7.4, -1.05, 46.79], [-4.84, -1.8, 45.77], [-7.42, -1.05, 43.81], [-4.86, -1.8, 42.79], [-6.82, -3.68, 40.98], [-7.4, -1.05, 39.18], [-4.84, -1.8, 38.16], [-7.42, -1.05, 36.2], [-4.84, -1.79, 35.13], [-6.72, -3.89, 33.43], [-7.46, -0.89, 31.57], [-4.82, -1.73, 31.88], [-2.95, 0.09, 51.09], [-6.6, 6.11, 50.53], [-8.57, 4.23, 48.56], [-2.91, 0.08, 46.79], [-6.57, 6.11, 45.77], [-2.93, 0.08, 43.81], [-6.59, 6.11, 42.79], [-8.55, 4.23, 40.98], [-2.91, 0.08, 39.18], [-6.57, 6.11, 38.16], [-2.93, 0.08, 36.2], [-6.58, 6.11, 35.22], [-8.33, 4.08, 33.37], [-2.63, 0.02, 31.61], [-11.03, -5.53, 29.9]], "relaxed_positions_A": [[-12.44, 2.49, 6.51], [-6.22, -2.06, 7.67], [-6.22, -0.26, 7.69], [-10.37, 1.56, 7.98], [-10.36, 4.0, 9.2], [-12.44, 0.94, 10.35], [-6.22, -3.48, 11.28], [-6.22, -1.71, 11.72], [-10.36, 0.02, 12.28], [-10.36, 2.53, 13.08], [-4.15, -0.44, 14.31], [-12.44, 2.06, 15.11], [-6.22, -2.98, 15.67], [-6.22, -1.24, 16.23], [-10.36, 1.26, 17.03], [-4.15, -1.7, 18.26], [-12.44, 0.8, 19.06], [-12.44, 2.53, 19.62], [-6.22, -2.51, 20.17], [-6.22, -0.01, 20.98], [-10.36, 3.81, 22.2], [-4.15, -0.47, 23.01], [-12.44, 1.27, 23.56], [-6.23, -3.79, 24.11], [-6.21, -1.28, 24.91], [-10.31, 2.52, 26.25], [-4.15, -1.72, 27.07], [-12.4, -0.03, 27.37], [-12.48, 1.68, 27.9], [-6.21, -2.58, 28.77], [-8.29, 2.49, 6.51], [-8.29, 4.72, 7.67], [-2.07, -0.26, 7.69], [-6.22, 1.56, 7.98], [-6.22, 4.0, 9.2], [-8.29, 0.94, 10.35], [-8.3, 3.3, 11.28], [-8.29, 5.07, 11.72], [-6.22, 0.02, 12.28], [-6.22, 2.53, 13.08], [-6.22, 6.35, 14.31], [-8.29, 2.06, 15.11], [-8.29, 3.8, 15.67], [-2.07, -1.24, 16.23], [-6.22, 1.26, 17.03], [-6.22, 5.08, 18.26], [-8.29, 0.8, 19.06], [-8.29, 2.53, 19.62], [-8.29, 4.27, 20.17], [-2.07, -0.01, 20.98], [-6.22, 3.81, 22.2], [-6.22, 6.31, 23.01], [-8.29, 1.27, 23.56], [-8.32, 3.0, 24.1], [-2.08, -1.29, 24.9], [-6.21, 2.59, 26.26], [-6.18, 5.12, 27.02], [-8.19, 0.04, 27.49], [-8.24, 1.81, 27.91], [-8.3, 4.49, 28.88], [-4.14, 2.49, 6.51], [-14.51, -2.06, 7.67], [-14.51, -0.26, 7.69], [-2.07, 1.56, 7.98], [-12.44, -2.78, 9.2], [-4.15, 0.94, 10.35], [-4.15, 3.3, 11.28], [-14.51, -1.71, 11.72], [-2.07, 0.02, 12.28], [-12.44, -4.26, 13.08], [-12.44, -0.44, 14.31], [-4.15, 2.06, 15.11], [-4.15, 3.8, 15.67], [-14.51, -1.24, 16.23], [-2.07, 1.26, 17.03], [-12.44, -1.7, 18.26], [-4.15, 0.8, 19.06], [-4.15, 2.53, 19.62], [-4.15, 4.27, 20.17], [-14.51, -0.01, 20.98], [-12.44, -2.97, 22.2], [-12.44, -0.47, 23.01], [-4.15, 1.27, 23.56], [-4.16, 3.01, 24.04], [-14.51, -1.3, 24.87], [-12.52, -4.26, 26.17], [-12.36, -1.78, 26.9], [-4.17, 0.05, 27.52], [-4.18, 1.84, 27.9], [-14.44, -2.19, 28.84], [-10.36, -4.29, 6.51], [-10.36, -2.06, 7.67], [-10.36, -0.26, 7.69], [-8.29, -5.22, 7.98], [-8.29, -2.78, 9.2], [-10.36, -5.84, 10.35], [-10.37, -3.48, 11.28], [-10.36, -1.71, 11.72], [-14.51, 0.02, 12.28], [-8.29, -4.26, 13.08], [-8.29, -0.44, 14.31], [-10.36, -4.72, 15.11], [-10.36, -2.98, 15.67], [-10.36, -1.24, 16.23], [-14.51, 1.26, 17.03], [-8.29, -1.7, 18.26], [-10.36, -5.98, 19.06], [-10.36, -4.25, 19.62], [-10.36, -2.51, 20.17], [-10.36, -0.01, 20.98], [-8.29, -2.97, 22.2], [-8.29, -0.47, 23.01], [-10.36, -5.51, 23.56], [-10.34, -3.78, 24.07], [-10.35, -1.29, 24.85], [-8.29, -4.27, 26.15], [-8.17, -1.72, 26.96], [-10.39, -6.69, 27.43], [-10.49, -4.92, 27.86], [-10.27, -2.36, 28.61], [-8.83, -5.56, 51.12], [-12.48, 0.46, 50.57], [-14.45, -1.42, 48.6], [-8.79, -5.57, 46.82], [-12.45, 0.46, 45.8], [-8.81, -5.57, 43.84], [-12.47, 0.46, 42.82], [-14.43, -1.42, 41.02], [-8.79, -5.57, 39.22], [-12.45, 0.46, 38.2], [-8.81, -5.57, 36.24], [-12.49, 0.42, 35.27], [-14.51, -1.5, 33.35], [-8.71, -5.63, 31.56], [-12.42, 0.91, 30.1], [-10.56, 2.35, 51.12], [-7.99, 1.59, 50.57], [-9.96, -0.29, 48.6], [-10.52, 2.34, 46.82], [-7.96, 1.59, 45.8], [-10.54, 2.35, 43.84], [-7.98, 1.59, 42.82], [-9.94, -0.29, 41.02], [-10.52, 2.34, 39.22], [-7.96, 1.59, 38.2], [-10.54, 2.35, 36.24], [-7.97, 1.57, 35.28], [-10.01, -0.08, 33.39], [-10.39, 2.4, 31.44], [-7.92, 1.44, 30.1], [-6.06, 3.48, 51.12], [-3.49, 2.72, 50.57], [-5.47, 0.84, 48.6], [-6.03, 3.47, 46.82], [-3.47, 2.72, 45.8], [-6.05, 3.48, 43.84], [-3.49, 2.72, 42.82], [-5.45, 0.84, 41.02], [-6.03, 3.47, 39.22], [-3.47, 2.72, 38.2], [-6.05, 3.48, 36.24], [-3.48, 2.73, 35.26], [-5.43, 1.05, 33.41], [-6.03, 3.38, 31.42], [-4.46, 1.47, 30.05], [-11.94, -2.17, 51.12], [-9.37, -2.93, 50.57], [-11.34, -4.81, 48.6], [-11.9, -2.18, 46.82], [-9.34, -2.93, 45.8], [-11.92, -2.18, 43.84], [-9.36, -2.93, 42.82], [-11.32, -4.81, 41.02], [-11.9, -2.18, 39.22], [-9.34, -2.93, 38.2], [-11.92, -2.18, 36.24], [-9.35, -2.92, 35.17], [-11.38, -4.86, 33.48], [-12.01, -1.9, 31.49], [-9.39, -2.91, 31.91], [-7.45, -1.04, 51.12], [-4.88, -1.8, 50.57], [-6.85, -3.68, 48.6], [-7.41, -1.05, 46.82], [-4.85, -1.8, 45.8], [-7.43, -1.05, 43.84], [-4.87, -1.8, 42.82], [-6.83, -3.68, 41.02], [-7.41, -1.05, 39.22], [-4.85, -1.8, 38.2], [-7.43, -1.05, 36.24], [-4.85, -1.79, 35.15], [-6.72, -3.89, 33.45], [-7.46, -0.89, 31.6], [-4.82, -1.73, 31.89], [-2.96, 0.09, 51.12], [-6.6, 6.11, 50.57], [-8.58, 4.23, 48.6], [-2.92, 0.08, 46.82], [-6.58, 6.11, 45.8], [-2.94, 0.08, 43.84], [-6.6, 6.11, 42.82], [-8.56, 4.23, 41.02], [-2.92, 0.08, 39.22], [-6.58, 6.11, 38.2], [-2.94, 0.08, 36.24], [-6.6, 6.11, 35.24], [-8.34, 4.09, 33.4], [-2.63, 0.02, 31.59], [-11.02, -5.51, 29.93]], "largest_force_eV_per_A": 0.075}, "notes_on_the_results": {"warnings": ["The joined cell has rearranged, moving an atom of Cd in CaCd₂Sb₂ by 2.1 Å, and another search could end elsewhere."]}, "run_times": ["structure search with the learned potential PET-MAD and D3 (210 atoms): 441 s on 16 vCPUs (AMD EPYC).", "r²SCAN+rVV10 potentials and edges of a bulk crystal in our DFT code, 2 runs (5 atoms): 4 to 5 s each on 16 vCPUs (AMD EPYC).", "HSE06 band edges of a bulk crystal in our DFT code, 2 runs (5 atoms): 7 to 9 s each on 16 vCPUs (AMD EPYC, Intel Xeon).", "r²SCAN+rVV10 relaxation of a slab in our DFT code, 3 runs (90 to 210 atoms): 37 to 899 s each on 16 vCPUs (AMD EPYC).", "r²SCAN+rVV10 single point of a slab in our DFT code (210 atoms): 426 s on 60 vCPUs (Intel Xeon).", "r²SCAN+rVV10 single point of a slab in our DFT code, 2 runs (90 to 120 atoms): 89 to 116 s each on 16 vCPUs (AMD EPYC, Intel Xeon)."]}